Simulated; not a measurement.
{"series": "Competing phases: a (001) superlattice of rutile TiO₂ and another oxide, with 1 and 1 planes of cations in turn, stress-free", "what_changes": "that oxide", "about": "These values are gathered from the members' own records, and the series may have further members that aren't given here. A pair of members is compared in the methods that have both. The methods disagree on it if two put it in opposite orders, each by more than any stated margin, and it's otherwise too close to tell if one is within that margin. Signs are counted likewise. A percentage is null where the mean size is within the margin. Agreement between methods doesn't show that they're right.", "quantities": [{"quantity": "its energy over the compounds into which it could split, in meV per formula unit", "methods_and_checks": ["DFT in VASP at 0 K, in small ordered cells, from structures that the learned potential PET-MAD proposed. Each functional has its own relaxations, but for HSE06, which is on the r²SCAN+rVV10 structures. For such cells it has no check against measurements."], "members": [{"member": "GeO₂", "r²SCAN+rVV10": 23.0, "PBEsol": 9.0, "LDA": 12.3, "HSE06": 25.9}, {"member": "SnO₂", "r²SCAN+rVV10": 53.4, "PBEsol": 52.7, "LDA": 59.0, "HSE06": 51.0}], "agreement": {"margin": 1.5, "all methods": {"on_each_member's_sign": {"agree": 2, "disagree": 0}, "on_each_pair's_order": {"agree": 1, "disagree": 0}}, "PBEsol against r²SCAN+rVV10": {"on_each_member's_sign": {"agree": 2, "disagree": 0}, "on_each_pair's_order": {"agree": 1, "disagree": 0}, "mean_difference": -7.35, "mean_absolute_difference_as_percent_of_the_mean_size": 19.2, "mean_absolute_difference_in_changes_between_members_as_percent_of_their_mean_size": 43.8}, "LDA against r²SCAN+rVV10": {"on_each_member's_sign": {"agree": 2, "disagree": 0}, "on_each_pair's_order": {"agree": 1, "disagree": 0}, "mean_difference": -2.55, "mean_absolute_difference_as_percent_of_the_mean_size": 21.3, "mean_absolute_difference_in_changes_between_members_as_percent_of_their_mean_size": 53.6}, "HSE06 against r²SCAN+rVV10": {"on_each_member's_sign": {"agree": 2, "disagree": 0}, "on_each_pair's_order": {"agree": 1, "disagree": 0}, "mean_difference": 0.25, "mean_absolute_difference_as_percent_of_the_mean_size": 6.9, "mean_absolute_difference_in_changes_between_members_as_percent_of_their_mean_size": 17.4}}}]}